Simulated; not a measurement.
{"property": "nucleation of a metal on a surface: a small cluster, flat against heaped", "metal": "In", "atoms": 2, "substrate": "bare GaN(10-10)", "series": ["In clusters on bare GaN(10-10), by the number of atoms", "Clusters of 2 atoms on bare GaN(10-10), by the metal", "Clusters of 2 In atoms, by the substrate"], "slab": "The slab was cut from the bulk crystal, with 4 bilayers and a bare, relaxed back. The lowest 2 are held. Its cell has 96 atoms.", "method": "Plane-wave PAW DFT, with a dipole correction, a 2×2 k-mesh and 0.03 eV of Gaussian smearing, from which the energies are extrapolated to none. r²SCAN+rVV10 (cutoff 510 eV) chose the structures. PBEsol (510 eV) and rev-vdW-DF2 (510 eV) relaxed those again wherever they give a value, with no wider search. All are on r²SCAN+rVV10's lattice. HSE06+D3(BJ) (510 eV) gives single points on r²SCAN+rVV10's structures. In the DFT code each final energy had a search for lower electronic states with collinear spins, which doesn't try every magnetic order. There is no spin–orbit, zero-point or thermal term, and no vibrations were calculated. The free atom is in each method's lowest state, which needn't be the real atom's.", "search": "The learned potentials PET-MAD-S v1.6.0 and PET-OMat-S v1.0.0 (with D3) and a third one relaxed 350 random, grown and altered starts, and any that split or came within 4.3 Å of its periodic image was dropped. r²SCAN+rVV10 at 450 eV on a 1×1 k-mesh shifted off Γ began to relax 10 of their low structures, and went on with 5, of which 2 had the full settings. A potential also chose some of the relaxations' steps, but every structure here ends on DFT's own forces (at most 0.06 eV/Å, or 0.08 in the other relaxed methods).", "definitions": "A cluster is heaped if an atom sits on top of others, or stands over 1.2 Å above one and clearly further from the slab, so an upright one counts. Any other is called flat, and can be tilted, puckered or even three-dimensional. Either may be a saddle. One under which a bond of the slab has parted counts apart, as reacted. Reactions, alloying and defects weren't searched for. But for their difference, the energies are of the lower of flat and heaped, and a positive binding is a gain.", "known_errors": "This method missed our own marks against measurements. In r²SCAN+rVV10, dimers' binding on metals had a median error of 47% (0.09 eV; always guessing the measured median gives 34%), too strong in 6 of 14, with the right sign in 10 of 11 changes over 0.1 eV. Lone atoms' binding, nearly all on metals, had a median error of 26% (0.53 eV; always guessing the measured median gives 15%), too strong in 21 of 26, with the right sign in 48 of 62 changes over 0.1 eV. Whether the flat cluster of six is the lower gave the observed wetting in 50 of 59 pairs, and wrongly said 'wets' in 9 and 'does not wet' in 0, while guessing that metals alone are wetted gets 50. No nitride, silica or passivated face was among these. A search of twice the effort from another seed, on 25 random pairs of this sort, ended over 0.1 eV lower for 8 of 129 structures and as much higher for 1 (by at most 1.2 eV, or 11% of that one's binding against free atoms). It found 6 forms that the first hadn't, and missed 3. With a denser mesh (and a metal one layer thicker) or a wider sheet, the binding per atom of 12 clusters of four against free atoms moved by at most 0.09 eV (2%). Heaped less flat moved by at most 0.11 eV (10% of its mean size), but for one case whose new search missed the lowest heap, by 2.0 eV.", "doubts": ["Some of these results are doubtful; see the notes after them."], "energies_eV": {"binding per atom, against lone adatoms": {"r²SCAN+rVV10": 0.08, "PBEsol": 0.2, "rev-vdW-DF2": 0.07, "HSE06+D3(BJ)": 0.07}, "binding of the last atom, against a lone adatom": {"r²SCAN+rVV10": 0.16, "PBEsol": 0.4, "rev-vdW-DF2": 0.15, "HSE06+D3(BJ)": 0.15}, "binding per atom, against free atoms": {"r²SCAN+rVV10": 2.4, "PBEsol": 2.34, "rev-vdW-DF2": 2.22, "HSE06+D3(BJ)": 2.37}}, "agreement_on_the_sign": {"binding per atom, against lone adatoms": "all 4 methods agree"}, "forms_not_found": {"heaped": "Of the heaped structures that r²SCAN+rVV10 followed, 2 fell apart."}, "structures_in_r²SCAN+rVV10": {"surface_cell_ang": [[10.85, 0.0], [-4.94, 9.09]], "flat": {"shape": "a line", "raised_atoms": 0, "distances_between_neighbours_ang": [2.9], "each_atom's_nearest_in_the_slab_ang": ["N 2.37, Ga 2.64", "N 2.34"], "heights_over_the_clean_slab's_highest_atom_but_H_ang": [2.19, 1.88], "largest_move_of_a_slab_atom_but_H_ang": 0.34, "bader_charge_e": 0.73, "atoms'_Hirshfeld_moments_muB": [0.0, 0.0], "moment_of_the_cell_muB": 0.0, "highest_filled_and_lowest_empty_level_on_the_mesh_from_the_vacuum_eV": [-4.39, -3.26], "binding_within_the_cluster_lifted_off_and_frozen_eV": 1.39, "binding_of_that_frozen_cluster_to_the_slab_eV": 3.41, "distance_to_its_periodic_image_ang": 8.1, "atoms_from_its_middle_ang": ["In 1.38 -0.41 0.15", "In -1.38 0.41 -0.15"], "nearest_slab_atoms_ang": ["N -1.12 -1.02 -1.99", "N 1.62 0.45 -2.05", "Ga 2.58 -1.23 -2.06", "Ga -2.76 1.88 -1.95", "Ga -0.03 0.29 -2.97", "N -1.00 1.96 -2.92"]}}, "states_in_HSE06+D3(BJ)": {"flat": {"moment_of_the_cell_muB": 0.0, "highest_filled_and_lowest_empty_level_on_the_mesh_from_the_vacuum_eV": [-4.45, -2.87]}, "clean slab": {"band_edges_from_the_vacuum_on_a_2x2_mesh_through_Gamma_eV": [-6.27, -3.46]}}, "lone_adatom": {"binding_against_the_free_atom_eV": {"r²SCAN+rVV10": 2.32, "PBEsol": 2.14, "rev-vdW-DF2": 2.15, "HSE06+D3(BJ)": 2.3}, "in_r²SCAN+rVV10": {"each_atom's_nearest_in_the_slab_ang": ["N 2.31"], "heights_over_the_clean_slab's_highest_atom_but_H_ang": [2.04], "largest_move_of_a_slab_atom_but_H_ang": 0.35, "bader_charge_e": 0.46, "atoms'_Hirshfeld_moments_muB": [0.4], "moment_of_the_cell_muB": 1.0, "highest_filled_and_lowest_empty_level_on_the_mesh_from_the_vacuum_eV": [-4.47, -3.75]}}, "free_atom's_unpaired_electrons": {"r²SCAN+rVV10": 1.0, "PBEsol": 1.0, "rev-vdW-DF2": 1.0, "HSE06+D3(BJ)": 1.0}, "clean_slab_in_r²SCAN+rVV10": {"band_edges_from_the_vacuum_on_a_2x2_mesh_through_Gamma_eV": [-5.87, -3.91]}, "notes_on_the_results": {"doubts": ["The program questioned the state or energy of the lone adatom in HSE06+D3(BJ) (dispersion_reference_change)."]}, "run_times": ["relaxations with a learned potential, and not DFT, 5 runs (97 to 98 atoms): 1 to 7 s each on one shared H100.", "search for a cluster's structures on the learned potential PET-MAD-S v1.6.0, 2 runs (97 to 98 atoms): 136 to 483 s each on 8 vCPUs (AMD EPYC).", "search for a cluster's structures on the learned potential PET-OMat-S v1.0.0, 2 runs (97 to 98 atoms): 157 to 375 s each on 8 vCPUs (AMD EPYC).", "r²SCAN+rVV10 points of a first look at a cluster, in the DFT code, 8 runs (97 to 98 atoms): 107 to 181 s each on 8 vCPUs (AMD EPYC, AMD EPYC 9755, Intel Xeon).", "r²SCAN+rVV10 points of a first look at a cluster (first steps chosen on PET-MAD-S v1.6.0, corrected to them), in the DFT code, 5 runs (97 to 98 atoms): 130 to 221 s each on 8 vCPUs (Intel Xeon).", "r²SCAN+rVV10 points of a first look at a cluster (first steps chosen on PET-OMat-S v1.0.0, corrected to them), in the DFT code, 5 runs (97 to 98 atoms): 120 to 262 s each on 8 vCPUs (AMD EPYC 9755, Intel Xeon).", "r²SCAN+rVV10 points that relax a cluster (first steps chosen on PET-MAD-S v1.6.0, corrected to them), in the DFT code, 3 runs (97 to 98 atoms): 151 to 211 s each on 8 vCPUs (AMD EPYC, Intel Xeon).", "r²SCAN+rVV10 points that relax a cluster (first steps chosen on PET-OMat-S v1.0.0, corrected to them), in the DFT code, 3 runs (98 atoms): 188 to 949 s each on 8 vCPUs (AMD EPYC, Intel Xeon).", "r²SCAN+rVV10 points that relax a cluster, with the search for lower states (first steps chosen on PET-MAD-S v1.6.0, corrected to them), in the DFT code, 2 runs (97 to 98 atoms): 261 to 502 s each on 16 vCPUs (Intel Xeon, Intel Xeon 6975P-C).", "r²SCAN+rVV10 points that relax a cluster, with the search for lower states (first steps chosen on PET-OMat-S v1.0.0, corrected to them), in the DFT code (98 atoms): 693 s on 16 vCPUs (AMD EPYC).", "PBEsol points that relax a cluster, with the search for lower states (first steps chosen on PET-MAD-S v1.6.0, corrected to them), in the DFT code (98 atoms): 216 s on 16 vCPUs (Intel Xeon).", "rev-vdW-DF2 points that relax a cluster, with the search for lower states (first steps chosen on PET-MAD-S v1.6.0, corrected to them), in the DFT code (98 atoms): 212 s on 16 vCPUs (AMD EPYC 9755).", "HSE06+D3(BJ) single point of a cluster on its slab, with the search for lower states, in the DFT code, 2 runs (97 to 98 atoms): 1,366 to 1,706 s each on 32 vCPUs (AMD EPYC 9755).", "r²SCAN+rVV10 single points of a cluster lifted off its slab, with the search for lower states, in the DFT code (2 atoms): 204 s on 8 vCPUs (AMD EPYC 9755).", "r²SCAN+rVV10 relaxation of a clean slab (96 atoms): 117 s on 16 vCPUs (AMD EPYC).", "test of whether clusters break a slab's bonds, on the learned potential PET-MAD-S v1.6.0 (100 atoms): 119 s on 4 vCPUs (AMD EPYC).", "test of whether clusters break a slab's bonds, on the learned potential PET-OMat-S v1.0.0 (100 atoms): 86 s on 4 vCPUs (Intel Xeon).", "drawing of a cluster's random starts, 8 runs (97 to 100 atoms): 2 to 4 s each on 4 vCPUs (AMD EPYC).", "r²SCAN+rVV10 points that relax a cluster, with the search for lower states, in the DFT code (97 atoms): 400 s on 16 vCPUs (Intel Xeon 6975P-C).", "PBEsol relaxation of a clean slab, 2 runs (96 atoms): 19 to 77 s each on 16 vCPUs (AMD EPYC).", "PBEsol points that relax a cluster, with the search for lower states, in the DFT code (97 atoms): 143 s on 16 vCPUs (AMD EPYC).", "rev-vdW-DF2 relaxation of a clean slab, 2 runs (96 atoms): 31 to 127 s each on 16 vCPUs (AMD EPYC).", "rev-vdW-DF2 points that relax a cluster, with the search for lower states, in the DFT code (97 atoms): 299 s on 16 vCPUs (AMD EPYC).", "r²SCAN+rVV10 single point of a clean slab, with the search for lower states, in the DFT code (96 atoms): 79 s on 16 vCPUs (AMD EPYC).", "r²SCAN+rVV10 states of a free atom in the DFT code (1 atoms): 201 s on 8 vCPUs (AMD EPYC).", "r²SCAN+rVV10 single point of a clean slab, for its band edges, in the DFT code (96 atoms): 9 s on one H200.", "PBEsol single point of a clean slab, with the search for lower states, in the DFT code (96 atoms): 59 s on 16 vCPUs (AMD EPYC).", "PBEsol states of a free atom in the DFT code (1 atoms): 118 s on 8 vCPUs (AMD EPYC).", "rev-vdW-DF2 single point of a clean slab, with the search for lower states, in the DFT code (96 atoms): 70 s on 16 vCPUs (AMD EPYC).", "rev-vdW-DF2 states of a free atom in the DFT code (1 atoms): 142 s on 8 vCPUs (AMD EPYC).", "HSE06+D3(BJ) single point of a clean slab, with the search for lower states, in the DFT code (96 atoms): 40 s on one H100.", "HSE06+D3(BJ) states of a free atom in the DFT code (1 atoms): 234 s on 8 vCPUs (AMD EPYC).", "HSE06+D3(BJ) single point of a clean slab, for its band edges, in the DFT code (96 atoms): 11 s on one H100."]}